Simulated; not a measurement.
{"series": "Adsorption of chlorinating gases on bare α-quartz SiO₂(0001), closed by siloxane bridges", "what_changes": "the gas", "about": "These values are gathered from the members' own records, and the series may have further members that aren't given here. A pair of members is compared in the methods that have both. The methods disagree on it if two put it in opposite orders, each by more than any stated margin, and it's otherwise too close to tell if one is within that margin. Signs are counted likewise. A percentage is null where the mean size is within the margin. Agreement between methods doesn't show that they're right.", "quantities": [{"quantity": "adsorption energy, in eV", "methods_and_checks": ["Plane-wave PAW DFT, with one adsorbate in a periodic slab's cell. A learned potential proposed the poses, r²SCAN+rVV10 relaxed the best, and the other functionals took its lowest structure, which they relaxed again on metals and left as it was elsewhere, so another form may be lower in them. Each value is for the lowest structure found in which the adsorbate stays whole, counted from the clean slab and the free adsorbate, and is negative for binding. A member that reacted in every start, or in effect in its lowest structure, is missing. Reactions weren't searched for and no barrier was calculated, so a member with no remark on a lower product may be only metastable too. Members can also differ in their cell, as each one's coverage shows, and unlike surfaces in their slab's thickness and in how fully they're ended."], "members": [{"member": "HCl", "note": "0.7 per nm²; hydrogen-bonded; its class is unchecked against measurements", "r²SCAN+rVV10": -0.21, "rev-vdW-DF2": -0.19, "RPBE-D3": -0.24, "HSE06-D3": -0.24, "ωB97M-V": -0.21}, {"member": "Cl2", "note": "0.7 per nm²; no bond to the surface; its class is unchecked against measurements", "r²SCAN+rVV10": -0.2, "rev-vdW-DF2": -0.17, "RPBE-D3": -0.19, "HSE06-D3": -0.24, "ωB97M-V": -0.21}, {"member": "BCl3", "note": "0.7 per nm²; no bond to the surface; its class is unchecked against measurements", "r²SCAN+rVV10": -0.33, "rev-vdW-DF2": -0.29, "RPBE-D3": -0.33, "HSE06-D3": -0.41, "ωB97M-V": -0.37}], "agreement": {"margin": 0.05, "all methods": {"on_each_member's_sign": {"agree": 3, "disagree": 0}, "on_each_pair's_order": {"agree": 2, "disagree": 0, "too_close_to_tell": 1}}, "rev-vdW-DF2 against r²SCAN+rVV10": {"on_each_member's_sign": {"agree": 3, "disagree": 0}, "on_each_pair's_order": {"agree": 2, "disagree": 0, "too_close_to_tell": 1}, "mean_difference": 0.03, "mean_absolute_difference_as_percent_of_the_mean_size": 12.2, "mean_absolute_difference_in_changes_between_members_as_percent_of_their_mean_size": 15.4}, "RPBE-D3 against r²SCAN+rVV10": {"on_each_member's_sign": {"agree": 3, "disagree": 0}, "on_each_pair's_order": {"agree": 2, "disagree": 0, "too_close_to_tell": 1}, "mean_difference": -0.00667, "mean_absolute_difference_as_percent_of_the_mean_size": 5.4, "mean_absolute_difference_in_changes_between_members_as_percent_of_their_mean_size": 30.8}, "HSE06-D3 against r²SCAN+rVV10": {"on_each_member's_sign": {"agree": 3, "disagree": 0}, "on_each_pair's_order": {"agree": 2, "disagree": 0, "too_close_to_tell": 1}, "mean_difference": -0.05, "mean_absolute_difference_as_percent_of_the_mean_size": 20.3, "mean_absolute_difference_in_changes_between_members_as_percent_of_their_mean_size": 38.5}, "ωB97M-V against r²SCAN+rVV10": {"on_each_member's_sign": {"agree": 3, "disagree": 0}, "on_each_pair's_order": {"agree": 2, "disagree": 0, "too_close_to_tell": 1}, "mean_difference": -0.0167, "mean_absolute_difference_as_percent_of_the_mean_size": 6.8, "mean_absolute_difference_in_changes_between_members_as_percent_of_their_mean_size": 30.8}}}]}